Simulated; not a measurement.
{"series": "incorporation of an adatom, as the crystal changes (dopant: Sn; its sublattice: cation sites; face: (110); cover: none)", "what_changes": "the crystal", "about": "These values are gathered from the members' own records, and the series may have further members that aren't given here. A pair of members is compared in the methods that have both. The methods disagree on it if two put it in opposite orders, each by more than any stated margin, and it's otherwise too close to tell if one is within that margin. Signs are counted likewise. A percentage is null where the mean size is within the margin. Agreement between methods doesn't show that they're right.", "quantities": [{"quantity": "the incorporation energy, in eV", "methods_and_checks": ["Plane-wave PAW DFT on slabs in the DFT code, with no zero-point terms. A learned potential proposed the structures, r²SCAN+rVV10 converged them, and any other method is a single point on those. This sort of energy hasn't been checked against measurements. RPBE has no dispersion term, so can put a state that dispersion binds, as it does a large adsorbed molecule, far too high. The methods' agreement is therefore also counted without it."], "members": [{"member": "GaAs", "r²SCAN+rVV10": -0.03, "HSE06-D3(BJ)": -0.11, "rev-vdW-DF2": -0.14, "RPBE": -0.11, "ωB97M-V": -0.14}, {"member": "GaSb", "r²SCAN+rVV10": -0.1, "HSE06-D3(BJ)": -0.13, "rev-vdW-DF2": -0.18, "RPBE": -0.14}, {"member": "InAs", "r²SCAN+rVV10": -0.43, "HSE06-D3(BJ)": -0.5, "rev-vdW-DF2": -0.54, "RPBE": -0.63}], "agreement": {"margin": 0.03, "all methods but RPBE": {"on_each_member's_sign": {"agree": 2, "disagree": 0, "too_close_to_tell": 1}, "on_each_pair's_order": {"agree": 2, "disagree": 0, "too_close_to_tell": 1}}, "all methods": {"on_each_member's_sign": {"agree": 2, "disagree": 0, "too_close_to_tell": 1}, "on_each_pair's_order": {"agree": 2, "disagree": 0, "too_close_to_tell": 1}}, "HSE06-D3(BJ) against r²SCAN+rVV10": {"on_each_member's_sign": {"agree": 2, "disagree": 0, "too_close_to_tell": 1}, "on_each_pair's_order": {"agree": 2, "disagree": 0, "too_close_to_tell": 1}, "mean_difference": -0.06, "mean_absolute_difference_as_percent_of_the_mean_size": 32.1, "mean_absolute_difference_in_changes_between_members_as_percent_of_their_mean_size": 12.5}, "rev-vdW-DF2 against r²SCAN+rVV10": {"on_each_member's_sign": {"agree": 2, "disagree": 0, "too_close_to_tell": 1}, "on_each_pair's_order": {"agree": 3, "disagree": 0}, "mean_difference": -0.1, "mean_absolute_difference_as_percent_of_the_mean_size": 53.6, "mean_absolute_difference_in_changes_between_members_as_percent_of_their_mean_size": 7.5}, "RPBE against r²SCAN+rVV10": {"on_each_member's_sign": {"agree": 2, "disagree": 0, "too_close_to_tell": 1}, "on_each_pair's_order": {"agree": 2, "disagree": 0, "too_close_to_tell": 1}, "mean_difference": -0.107, "mean_absolute_difference_as_percent_of_the_mean_size": 57.1, "mean_absolute_difference_in_changes_between_members_as_percent_of_their_mean_size": 40.0}}}]}